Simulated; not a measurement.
{"reaction": "NiCp(NO) + N2H4 → Ni(NH2NH)(NO) + CpH", "what": "Protolysis in the gas: the NH2NH of N2H4 takes the place of Cp on Ni, and that leaves with its H.", "abbreviations": {"CpH": "cyclopentadiene, C5H6", "Cp": "cyclopentadienyl, C5H5"}, "about": "One reaction of two uncharged molecules in the gas. The first is a precursor for atomic layer or chemical vapour deposition, a fragment of one or the product of its earlier exchanges, and the other a co-reactant, etchant, by-product or radical that it may meet. Such reactions run where doses overlap, and are only analogues of those on a surface. The reaction was listed by rule, so the same pair may react faster in another way, and its molecules may never have been made. Each is taken as a monomer, though some, such as BH3 and many of Al's, dimerise. Formulas show which atoms are joined, and no multiple bonds.", "method": {"program": "PySCF 2.15.1, in Gaussian basis sets with density fitting. Elements beyond Kr have scalar-relativistic core potentials, and lighter ones no relativity.", "search": "The learned potential OrbMol-v2 searched each molecule's shapes, conformers and spins. It sought the path from random guesses with the bonds half made, and by drawing the free molecules together, and followed each saddle down on both sides. Isomers of one complex are taken to interconvert freely.", "structures": "The lowest few forms of each molecule and the lowest path's saddles were relaxed in ωB97X-D3(BJ), in def2-TZVP with def2-SVP on C and H. So were that path's intermediates, and the reactants' complex and the deepest one where the potential binds them by over 34 kJ/mol, in one whole spin. That functional also gave the harmonic vibrations (by finite differences), the dipoles, the Mayer bond orders and the Hirshfeld charges, whose free atoms are spherical, spin-restricted Hartree–Fock ones.", "energies": "Single points on those structures in def2-TZVPD, with no counterpoise correction. ωB97M-V is the main method, and each molecule has the spin that is lowest in it. Open shells are unrestricted, and so is a singlet saddle, pair's complex or molecule with a partly filled d shell, where ωB97X-D3(BJ) finds that lower. Those states were tested for stability only in that functional, from which the others start. The d⁰ molecules of Cr, Ru and Os were tested too, unless a doubt says otherwise, but are taken as open shells only where all four functionals prefer that by 8 kJ/mol or more, since exact exchange favours it. Other singlet molecules are restricted and untested. r²SCAN has no exact exchange, and usually puts barriers too low. Spin–orbit coupling is left out, but for the levels of free O, OH and halogen atoms, which are from separate first-order PBE0 runs in our DFT code.", "thermal_terms": "Ideal gases at 1 bar, of rigid rotors with unscaled harmonic vibrations, each in one conformer. The entropy of modes under about 100 cm⁻¹ is damped by Grimme's formula. All the methods share these terms.", "rates": "Transition-state theory from the free reactants over each saddle, with Eckart's tunnelling. That is in series with their meeting, as hard spheres 5 Å across, and with the products' parting, by detailed balance with such a meeting (or for a single product, with its falling apart at kT/h). They're forward rates, in the limit of high pressure, with any complex in a steady state. An error of 10 kJ/mol changes one eightfold at 300 °C. The shared entropies' error can be tenfold too, and isn't in the spread."}, "known_errors": ["Against measurements on small molecules, ωB97M-V missed three of our five marks. Its reaction enthalpies are off by 7 kJ/mol on average (8%) in 27 cases with no transition metal, which passed, and by 20 (24%) in 14 with one, which missed. Its 16 rates of abstraction are off threefold on average, which passed. Its 12 other rates are off twentyfold, and their changes between like cases by 106%, which missed. The worst are its only two of transition metals: Ti(NMe2)4 with NH3 is ten million times too slow, for no known reason, and Fe(CO)4 with H2, which changes spin, 20,000 times too fast. Its 20 activation energies are off by 7 kJ/mol (42%), which missed. In that order CCSD(T), which lacks that Ti case, is off by 6%, 16%, elevenfold, eightfold and 21%. Four more cases have no calculated rate. Nearly all the rates are of silanes and germanes, and none is of Mo, W, Ru, Rh or Ir, nor of an exchange between centres, a silylation, an addition to an oxo or a transfer of O.", "In 47 random cases with a rate, most of them small, a separate search from other random starts gave one over ten times higher in 1 (2%), by 300,000 times, and over ten times lower in 2.", "DFT refines only the potential's lowest saddle for a stage, unless that fails. "], "molecules": {"NiCp(NO)": {"spin": "singlet", "reacting_bonds": ["Ni–C 2.14 Å, order 0.35; summed over that group's 5 donor atoms, 1.74"], "charges_e": ["Ni +0.17"], "dipole_D": 1.14, "symmetry_number": 5}, "N2H4": {"spin": "singlet", "reacting_bonds": ["H–N 1.02 Å, order 0.99"], "dipole_D": 2.04, "symmetry_number": 2}, "Ni(NH2NH)(NO)": {"spin": "singlet", "reacting_bonds": ["Ni–N 1.79 Å, order 0.77; summed over that group's 2 donor atoms, 1.12"], "charges_e": ["Ni +0.23"], "dipole_D": 3.52, "symmetry_number": 1}, "CpH": {"spin": "singlet", "reacting_bonds": ["H–C 1.11 Å, order 0.92"], "dipole_D": 0.49, "symmetry_number": 2}}, "reaction_enthalpy_at_298_K_kJ_mol": {"ωB97M-V": 134.8, "PW6B95-D3(BJ)": 140.7, "PBE0-D3(BJ)": 135.2, "r²SCAN-D4": 148.1, "range": "13.3 kJ/mol, 10% of their mean size", "signs": "agree"}, "of_which_zero_point_kJ_mol": -7.8, "reaction_entropy_at_298_K_J_mol_K": 39.7, "ωB97M-V_reaction_free_energy_at_1_bar_kJ_mol": {"100 °C": 120.0, "200 °C": 116.0, "300 °C": 112.0, "400 °C": 108.0}, "paths": [{"whole_spin": "singlet", "tries": 200, "path": "The lowest found. A lower one may exist.", "stages": [{"saddle_between": "the reactants' complex and the products' complex, by descents on the potential, whose saddle is like this one", "imaginary_mode_cm-1": "622i", "enthalpy_over_the_free_reactants_at_298_K_kJ_mol": {"ωB97M-V": 138.8, "PW6B95-D3(BJ)": 143.2, "PBE0-D3(BJ)": 120.5, "r²SCAN-D4": 115.4, "range": "27.8 kJ/mol, 21% of their mean size", "signs": "agree"}, "of_which_zero_point_kJ_mol": -12.1, "entropy_at_298_K_J_mol_K": -136.2, "parting": ["Ni–C 2.19 Å, order 0.34; summed over that group's 5 donor atoms, 0.67", "H–N 1.57 Å, order 0.24"], "forming": ["Ni–N 1.89 Å, order 0.70; summed over that group's 2 donor atoms, 0.73", "H–C 1.23 Å, order 0.66"], "charge_on_the_first_reactants_atoms_e": 0.07, "spin_on_them": -0.1, "structure_Å": "Ni 0.00 0.00 0.00; C 0.73 2.06 -1.58; H 1.81 2.25 -1.55; C 0.11 0.82 -2.03; H 0.63 -0.01 -2.52; C -1.27 0.95 -1.90; H -2.02 0.22 -2.22; C -1.56 2.26 -1.30; H -2.48 2.80 -1.54; C -0.26 2.94 -1.22; H -0.11 3.95 -0.83; N 0.91 -1.39 0.35; O 1.18 -2.49 0.60; N -1.01 1.30 2.39; H -0.49 2.16 2.33; H -0.39 0.62 2.82; N -1.31 0.89 1.04; H -2.23 0.46 1.07; H -1.63 1.90 -0.12"}]}], "rates": {"°C": [100, 200, 300, 400], "log10_rate_constant_cm3_per_molecule_and_s": {"ωB97M-V": [-32.9, -28.7, -25.9, -23.9], "PW6B95-D3(BJ)": [-33.6, -29.2, -26.4, -24.3], "PBE0-D3(BJ)": [-30.5, -26.7, -24.3, -22.6], "r²SCAN-D4": [-29.8, -26.2, -23.8, -22.2], "range": [3.8, 3.0, 2.6, 2.1]}, "ωB97M-V_log10_chance_per_collision": [-23.6, -19.4, -16.7, -14.7], "ωB97M-V_limited_at_300_°C_by": "a saddle", "ωB97M-V_tunnelling_factor_at_the_highest_saddle": [1.2, 1.1, 1.1, 1.1]}, "doubts": ["Some of these results are doubtful; see the notes after them."], "notes_on_the_results": {"doubts": ["NiCp(NO) mixes spins (⟨S²⟩ is 0.83 in ωB97M-V, for 0), so one determinant describes it poorly, and nothing was projected out.", "Ni(NH2NH)(NO) mixes spins (⟨S²⟩ is 1.08 in ωB97M-V, for 0), so one determinant describes it poorly, and nothing was projected out.", "The singlet saddle mixes spins (⟨S²⟩ is 0.98 in ωB97M-V, for 0), so one determinant describes it poorly, and nothing was projected out."]}, "run_times": ["search over shapes, conformers and spins, with the learned potential OrbMol-v2, 4 runs (6 to 13 atoms): 16 to 45 s each on 4 vCPUs (AMD EPYC).", "ωB97X-D3(BJ) relaxations and vibrations, and single points in four functionals, in PySCF (13 atoms): 882 s on 8 vCPUs (AMD EPYC).", "ωB97X-D3(BJ) relaxations and vibrations, and single points in four functionals, in PySCF, 2 runs (6 to 11 atoms): 35 to 154 s each on 4 vCPUs (AMD EPYC).", "ωB97X-D3(BJ) relaxations and vibrations, and single points in four functionals, in PySCF (8 atoms): 2,136 s on 16 vCPUs (AMD EPYC).", "search for a reaction's path, with the learned potential OrbMol-v2, 2 runs (19 atoms): 778 to 938 s each on 16 vCPUs (AMD EPYC).", "ωB97X-D3(BJ) saddle search and vibrations, and single points in four functionals, in PySCF (19 atoms): 10,831 s on 8 vCPUs (Intel Xeon)."]}